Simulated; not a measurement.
{"material": "C2/c Ta₂O₅(110) on I4/m Ga₂Te₅(100)", "family": "junctions of semiconductors and insulators", "design": {"substrate": "Ga2Te5", "film": "Ta2O5", "fit": 1}, "method": "One abrupt interface between two stoichiometric slabs in vacuum, at 0 K, with the film strained to the substrate. Indices are on the axes of each space group's standard setting. Each crystal was relaxed beforehand in r²SCAN+rVV10 in VASP. The learned potential PET-MAD ranked its faces and endings, and with D3 chose the arrangement, and but for magnetic metals and some other magnets set the film's thinning and inner displacements and each slab's far face, which DFT holds as they are. r²SCAN+rVV10 in our DFT code (PAW, 480 eV, dipole correction) relaxed up to 6 Å on each side of the interface, and the same atoms of each slab alone, for up to three pairs of endings. The values are those of the pair with the highest work of separation less the cost of its two cuts, which is the potential's less what the bare slabs gain in DFT. Band edges are those of the unstrained bulk crystals in HSE06, plus any spin–orbit shift from r²SCAN in VASP, lined up by the atoms' potentials in each slab's middle, and followed to the interface along any field there.", "check_against_measurements": {"summary": "The valence offsets were compared with published measurements on 103 pairs, whatever face was measured, and the conduction offsets on 40, many of them derived from measured gaps. They were 0.91 and 0.93 eV off (root mean square). Half of the valence offsets were within 0.38 eV, but 19 missed by over 1 eV, and the worst by 3.9 eV. Sorted afterwards, those with a face that is said to be made neutral by a partly filled plane, or with a warning of a field, did no better than predicting no change, and those with a gap of over 6 eV were about 1.2 eV off. The work and the dipole are unchecked. About a fifth of the library was added after this comparison: most of its magnets, ordered alloys and semimetals, every crystal of over 24 atoms, and those with Pr, Nd or a noble gas.", "properties": {"valence offset": {"bar": "missed, with a mean error in a change of 0.92 eV, against a bar of 0.35 and 1.76 for predicting no change", "least_change_taken_as_resolved": "0.95 eV"}, "conduction offset": {"bar": "missed, with a mean error in a change of 0.70 eV, against a bar of 0.35 and 1.42 for predicting no change", "least_change_taken_as_resolved": "0.95 eV"}}}, "known_limit": "Our DFT code often warns that a k-mesh, which is shifted off Γ, lacks the crystal's symmetry. For 107 bulk crystals with that warning, the HSE06 gaps were within 0.1 eV of VASP's. Its effect on the slabs is untested.", "warnings": ["This is the B form of Ta₂O₅, which is made under pressure, and not the form of usual films.", "Nothing tests how far the two crystals would react in time, or whether this interface could be grown. Other faces, endings or oxygen contents can give very different values."], "caution": "Some of these results are doubtful; see the notes after them.", "substrate": {"formula": "Ga2Te5", "space_group": "I4/m", "lattice_lengths_A": [8.016, 8.016, 6.861], "face": "(100)", "cells_in_the_ending": 1, "outer_planes_before_relaxing": "Te₂, Ga₂Te at 1.5 Å, Te₂ at 2.9 Å", "on_the_relaxed_bare_face": "each element's outermost atom lies at a depth of 0.0 Å for Te and 1.4 Å for Ga", "hse06_gap_eV": 1.5, "r2scan_rvv10_gap_without_spin_orbit_coupling_eV": 1.18, "spin_orbit_coupling_included": true, "bare_ionisation_energy_eV": 5.89, "bare_electron_affinity_eV": 4.4}, "film": {"formula": "Ta2O5", "space_group": "C2/c", "lattice_lengths_A": [12.798, 4.838, 5.511], "face": "(110)", "cells_in_the_ending": 1, "outer_planes_before_relaxing": "TaO₂, O₂ at 1.0 Å, TaO at 1.4 Å, TaO at 2.2 Å", "on_the_relaxed_bare_face": "each element's outermost atom lies at a depth of 0.0 Å for O and 1.4 Å for Ta", "note": "The lattice lengths are the unstrained crystal's, and the bare levels the strained film's.", "hse06_gap_eV": 4.69, "r2scan_rvv10_gap_without_spin_orbit_coupling_eV": 3.68, "spin_orbit_coupling_included": true, "bare_ionisation_energy_eV": 8.33, "bare_electron_affinity_eV": 3.64}, "fit": "3 cells of Ta₂O₅(110) on 2 of Ga₂Te₅(100), with [1-12] along [010], in 110.0 Å² and 252 atoms; the film is strained by +4.5% and −4.3% in the plane and +0.5% along its normal", "values": {"valence_offset_eV": -1.41, "conduction_offset_eV": 1.78, "work_of_separation_J_per_m2": 0.36, "shortest_distance_across_A": 3.0, "interface_dipole_eV": 1.03, "alignment": "straddling (type I), with the lower conduction edge in Ga₂Te₅ and the higher valence edge in Ga₂Te₅"}, "standard_errors": {}, "definitions": {"valence_offset_eV": "The film's valence edge less the substrate's.", "conduction_offset_eV": "The film's conduction edge less the substrate's.", "work_of_separation_J_per_m2": "The energy to part the interface into two relaxed slabs, with the film still strained.", "shortest_distance_across_A": "The shortest distance between an atom of the substrate and one of the film.", "interface_dipole_eV": "How far joining raises the film's levels against the substrate's, from where a common vacuum level puts them."}, "search": ["the learned potential PET-MAD, with D3's dispersion, relaxed 32 placings, and has a work of separation of 0.36 J/m² for this one", "Ga₂Te₅ ends, before relaxing and in one cell of its face, in Te₂, Ga₂Te at 1.5 Å, Te₂ at 2.9 Å", "Ta₂O₅ ends, before relaxing and in one cell of its face, in TaO₂, O₂ at 1.0 Å, TaO at 1.4 Å, TaO at 2.2 Å"], "other_endings": [], "bonding": "shortest distance across 3.00 Å (Ta–Te, the film's atom first); contacts within 1.17 times their covalent radii and 0.7 Å of both atoms' shortest: Ta–Te 1.8 per nm² at 3.00–3.40 Å", "structure": {"cell_A": [[0.0, 8.016, 0.0], [-13.723, 0.0, 0.0], [0.0, 0.0, 56.0]], "symbols": "Te Te Ga Ga Te Te Te Te Te Ga Ga Te Te Te Te Te Ga Ga Te Te Te Te Te Ga Ga Te Te Te Te Te Ga Ga Te Te Te Te Te Ga Ga Te Te Te Te Te Ga Ga Te Te Te Te Te Ga Ga Te Te Te Te Te Ga Ga Te Te Te Te Te Ga Ga Te Te Te Te Te Ga Ga Te Te Te Te Te Ga Ga Te Te Te O Ta O O O Ta O O Ta O O O Ta O O Ta O O O Ta O O Ta O O O Ta O O Ta O O O Ta O O Ta O O O Ta O O Ta O O O Ta O O Ta O O O Ta O O Ta O O O Ta O O Ta O O O Ta O O Ta O O O Ta O O Ta O O O Ta O O Ta O O O Ta O O Ta O O O Ta O O Ta O O O Ta O O Ta O O O Ta O O Ta O O O Ta O O Ta O O O Ta O O Ta O O O Ta O O Ta O O O Ta O O Ta O O O Ta O O Ta O O O Ta O O Ta O O O Ta O O Ta O O O Ta O", "substrate_atoms": 84, "positions_from_the_learned_potential_A": [[-3.43, 1.29, 7.0], [-6.86, 6.47, 6.92], [-5.19, 7.83, 8.33], [-1.67, 7.83, 8.33], [-3.43, 3.82, 8.61], [-0.0, 1.38, 9.72], [-3.43, 6.61, 9.93], [-6.86, 5.33, 10.88], [-3.43, 2.45, 11.02], [-1.72, 4.01, 12.37], [-5.15, 4.01, 12.37], [-6.86, 0.0, 12.37], [-3.43, 5.49, 13.73], [-6.86, 2.64, 13.85], [-3.43, 1.36, 14.89], [-6.86, 6.53, 15.01], [-5.15, 0.0, 16.37], [-1.72, 0.0, 16.37], [-3.43, 4.01, 16.37], [-6.86, 1.48, 17.74], [-3.43, 6.65, 17.86], [-6.86, 5.37, 18.9], [-3.43, 2.52, 19.02], [-1.72, 4.01, 20.38], [-5.15, 4.01, 20.38], [-6.86, 0.0, 20.38], [-3.43, 5.49, 21.74], [-6.86, 2.64, 21.87], [-3.43, 1.36, 22.9], [-6.86, 6.53, 23.03], [-5.15, 0.0, 24.39], [-1.72, 0.0, 24.39], [-3.43, 4.01, 24.39], [-6.86, 1.5, 25.79], [-3.43, 6.69, 25.88], [-6.83, 5.4, 26.76], [-3.43, 2.56, 27.06], [-1.72, 4.17, 28.35], [-5.12, 4.16, 28.33], [-6.89, 0.1, 28.19], [-3.43, 5.62, 29.7], [-7.0, 2.7, 29.72], [-10.29, 1.29, 7.0], [-0.0, 6.47, 6.92], [-12.05, 7.83, 8.33], [-8.53, 7.83, 8.33], [-10.29, 3.82, 8.61], [-6.86, 1.38, 9.72], [-10.29, 6.61, 9.93], [-0.0, 5.33, 10.88], [-10.29, 2.45, 11.02], [-8.58, 4.01, 12.37], [-12.01, 4.01, 12.37], [0.0, 0.0, 12.37], [-10.29, 5.49, 13.73], [0.0, 2.64, 13.85], [-10.29, 1.36, 14.89], [0.0, 6.53, 15.01], [-12.01, 0.0, 16.37], [-8.58, 0.0, 16.37], [-10.29, 4.01, 16.37], [0.0, 1.48, 17.74], [-10.29, 6.65, 17.86], [0.0, 5.37, 18.9], [-10.29, 2.52, 19.02], [-8.58, 4.01, 20.38], [-12.01, 4.01, 20.38], [0.0, 0.0, 20.38], [-10.29, 5.49, 21.74], [0.0, 2.64, 21.87], [-10.29, 1.36, 22.9], [0.0, 6.53, 23.03], [-12.01, 0.0, 24.39], [-8.58, 0.0, 24.39], [-10.29, 4.01, 24.39], [-13.72, 1.56, 25.74], [-10.29, 6.7, 25.87], [-0.02, 5.48, 26.82], [-10.33, 2.64, 27.05], [-8.64, 4.25, 28.33], [-11.95, 4.3, 28.42], [-0.06, 0.32, 28.23], [-10.21, 5.78, 29.61], [-13.7, 2.81, 29.76], [-13.65, 4.54, 49.08], [-3.25, 0.42, 48.52], [-2.29, 6.86, 48.98], [-13.67, 7.63, 48.02], [-1.88, 1.44, 47.98], [-0.8, 5.82, 47.88], [-4.12, 7.78, 47.09], [-1.84, 4.53, 47.0], [-0.47, 0.75, 46.62], [-13.15, 5.58, 46.53], [-1.59, 7.18, 46.16], [-3.67, 5.54, 45.42], [-2.59, 3.55, 45.44], [-1.56, 2.02, 45.44], [-3.54, 0.29, 44.38], [-2.39, 6.79, 44.39], [-1.35, 4.82, 44.36], [-12.64, 5.92, 43.62], [-1.04, 7.52, 43.38], [-4.46, 1.42, 43.17], [-3.22, 5.99, 42.85], [-5.42, 0.05, 42.4], [-13.34, 7.28, 42.08], [-3.03, 1.2, 41.88], [-0.57, 5.46, 41.63], [-2.73, 3.88, 40.94], [-1.7, 1.92, 40.82], [-0.56, 0.39, 40.83], [-2.65, 6.71, 39.89], [-1.51, 5.17, 39.9], [-5.04, 0.55, 39.78], [-2.63, 1.64, 39.09], [-0.18, 5.9, 38.85], [-3.59, 7.83, 38.64], [-2.36, 4.37, 38.32], [-4.56, 6.45, 37.87], [-12.48, 5.67, 37.55], [-2.16, 7.6, 37.35], [-4.29, 1.17, 37.1], [-1.86, 2.27, 36.37], [-0.81, 0.3, 36.33], [-13.39, 6.8, 36.33], [-1.69, 5.06, 35.29], [-5.22, 0.89, 35.29], [-4.12, 6.9, 35.3], [-1.6, 7.92, 34.55], [-3.78, 1.52, 34.24], [-2.74, 6.35, 34.12], [-5.97, 7.96, 33.72], [-3.65, 4.7, 33.51], [-2.45, 1.28, 32.87], [-1.32, 5.66, 32.78], [-3.26, 7.48, 32.7], [-0.93, 0.21, 31.68], [-13.69, 6.68, 32.21], [-12.49, 5.21, 31.66], [-4.5, 1.87, 49.08], [-7.82, 5.77, 48.52], [-6.86, 4.19, 48.98], [-4.52, 4.96, 48.02], [-6.46, 6.78, 47.98], [-5.37, 3.14, 47.88], [-8.7, 5.11, 47.09], [-6.41, 1.86, 47.0], [-5.05, 6.09, 46.62], [-4.0, 2.91, 46.53], [-6.17, 4.51, 46.16], [-8.25, 2.86, 45.42], [-7.16, 0.88, 45.44], [-6.13, 7.37, 45.44], [-8.11, 5.63, 44.38], [-6.97, 4.12, 44.39], [-5.92, 2.14, 44.36], [-3.49, 3.25, 43.62], [-5.61, 4.84, 43.38], [-9.03, 6.77, 43.17], [-7.79, 3.31, 42.85], [-9.99, 5.39, 42.4], [-4.19, 4.61, 42.08], [-7.6, 6.54, 41.88], [-5.15, 2.79, 41.63], [-7.31, 1.21, 40.94], [-6.27, 7.27, 40.82], [-5.13, 5.74, 40.83], [-7.22, 4.03, 39.89], [-6.09, 2.5, 39.9], [-9.62, 5.89, 39.78], [-7.21, 6.98, 39.09], [-4.75, 3.23, 38.85], [-8.17, 5.15, 38.64], [-6.93, 1.7, 38.32], [-9.13, 3.78, 37.87], [-3.33, 3.0, 37.55], [-6.74, 4.93, 37.35], [-8.86, 6.52, 37.1], [-6.43, 7.63, 36.37], [-5.39, 5.65, 36.33], [-4.24, 4.13, 36.32], [-6.26, 2.41, 35.27], [-9.77, 6.23, 35.29], [-8.68, 4.23, 35.29], [-6.2, 5.29, 34.57], [-8.37, 6.88, 34.24], [-7.29, 3.72, 34.07], [-10.53, 5.27, 33.71], [-8.22, 2.04, 33.49], [-7.01, 6.67, 32.84], [-5.85, 3.11, 32.73], [-7.88, 4.84, 32.69], [-5.6, 5.7, 31.82], [-4.5, 4.1, 32.04], [-3.3, 2.49, 31.67], [-9.08, 7.21, 49.08], [-12.4, 3.1, 48.52], [-11.43, 1.52, 48.98], [-9.09, 2.29, 48.02], [-11.03, 4.11, 47.98], [-9.95, 0.47, 47.88], [-13.27, 2.43, 47.09], [-10.99, 7.21, 47.0], [-9.62, 3.42, 46.62], [-8.57, 0.24, 46.53], [-10.74, 1.84, 46.16], [-12.82, 0.19, 45.42], [-11.74, 6.22, 45.44], [-10.71, 4.7, 45.44], [-12.68, 2.96, 44.38], [-11.54, 1.44, 44.39], [-10.5, 7.49, 44.36], [-8.07, 0.58, 43.62], [-10.19, 2.17, 43.38], [-13.6, 4.1, 43.17], [-12.37, 0.64, 42.85], [-0.84, 2.72, 42.4], [-8.76, 1.94, 42.08], [-12.17, 3.87, 41.88], [-9.72, 0.12, 41.63], [-11.88, 6.55, 40.94], [-10.84, 4.59, 40.82], [-9.7, 3.06, 40.83], [-11.8, 1.36, 39.89], [-10.66, 7.84, 39.9], [-0.47, 3.22, 39.78], [-11.78, 4.31, 39.09], [-9.33, 0.56, 38.85], [-12.74, 2.48, 38.64], [-11.51, 7.04, 38.32], [-13.71, 1.11, 37.87], [-7.9, 0.32, 37.55], [-11.31, 2.25, 37.35], [-13.43, 3.85, 37.1], [-11.0, 4.95, 36.37], [-9.96, 2.98, 36.33], [-8.82, 1.47, 36.33], [-10.8, 7.76, 35.27], [-0.63, 3.54, 35.29], [-13.24, 1.55, 35.3], [-10.76, 2.63, 34.55], [-12.94, 4.21, 34.23], [-11.85, 1.02, 34.1], [-1.36, 2.57, 33.72], [-12.78, 7.36, 33.61], [-11.56, 3.96, 32.88], [-10.42, 0.41, 32.7], [-12.43, 2.15, 32.71], [-10.15, 2.98, 31.73], [-9.08, 1.42, 32.05], [-7.87, 7.88, 31.6]], "relaxed_positions_A": [[-3.43, 1.29, 7.0], [-6.86, 6.47, 6.92], [-5.19, 7.83, 8.33], [-1.67, 7.83, 8.33], [-3.43, 3.82, 8.61], [-0.0, 1.38, 9.72], [-3.43, 6.61, 9.93], [-6.86, 5.33, 10.88], [-3.43, 2.45, 11.02], [-1.72, 4.01, 12.37], [-5.15, 4.01, 12.37], [-6.86, 0.0, 12.37], [-3.43, 5.49, 13.73], [-6.86, 2.64, 13.85], [-3.43, 1.36, 14.89], [-6.86, 6.53, 15.01], [-5.15, 0.0, 16.37], [-1.72, 0.0, 16.37], [-3.43, 4.01, 16.37], [-6.86, 1.48, 17.74], [-3.43, 6.65, 17.86], [-6.86, 5.37, 18.9], [-3.43, 2.52, 19.02], [-1.72, 4.01, 20.38], [-5.15, 4.01, 20.38], [-6.86, 0.0, 20.38], [-3.43, 5.49, 21.74], [-6.86, 2.64, 21.87], [-3.43, 1.36, 22.9], [-6.86, 6.53, 23.03], [-5.15, 0.0, 24.39], [-1.72, 0.0, 24.39], [-3.43, 4.01, 24.39], [-6.86, 1.52, 25.78], [-3.43, 6.69, 25.88], [-6.83, 5.4, 26.75], [-3.44, 2.58, 27.06], [-1.72, 4.16, 28.37], [-5.11, 4.19, 28.33], [-6.91, 0.17, 28.2], [-3.43, 5.62, 29.72], [-7.0, 2.71, 29.73], [-10.29, 1.29, 7.0], [-0.0, 6.47, 6.92], [-12.05, 7.83, 8.33], [-8.53, 7.83, 8.33], [-10.29, 3.82, 8.61], [-6.86, 1.38, 9.72], [-10.29, 6.61, 9.93], [-0.0, 5.33, 10.88], [-10.29, 2.45, 11.02], [-8.58, 4.01, 12.37], [-12.01, 4.01, 12.37], [0.0, 0.0, 12.37], [-10.29, 5.49, 13.73], [0.0, 2.64, 13.85], [-10.29, 1.36, 14.89], [0.0, 6.53, 15.01], [-12.01, 0.0, 16.37], [-8.58, 0.0, 16.37], [-10.29, 4.01, 16.37], [0.0, 1.48, 17.74], [-10.29, 6.65, 17.86], [0.0, 5.37, 18.9], [-10.29, 2.52, 19.02], [-8.58, 4.01, 20.38], [-12.01, 4.01, 20.38], [0.0, 0.0, 20.38], [-10.29, 5.49, 21.74], [0.0, 2.64, 21.87], [-10.29, 1.36, 22.9], [0.0, 6.53, 23.03], [-12.01, 0.0, 24.39], [-8.58, 0.0, 24.39], [-10.29, 4.01, 24.39], [-13.72, 1.56, 25.74], [-10.3, 6.7, 25.88], [-0.01, 5.44, 26.83], [-10.32, 2.64, 27.06], [-8.64, 4.27, 28.32], [-11.94, 4.29, 28.45], [-0.06, 0.35, 28.24], [-10.19, 5.79, 29.66], [-13.71, 2.78, 29.8], [-13.65, 4.54, 49.07], [-3.25, 0.42, 48.52], [-2.28, 6.86, 48.97], [-13.67, 7.64, 48.02], [-1.88, 1.44, 47.97], [-0.8, 5.82, 47.87], [-4.12, 7.78, 47.08], [-1.84, 4.53, 47.0], [-0.47, 0.75, 46.61], [-13.15, 5.58, 46.52], [-1.59, 7.18, 46.15], [-3.67, 5.54, 45.41], [-2.59, 3.55, 45.43], [-1.56, 2.02, 45.43], [-3.53, 0.29, 44.37], [-2.39, 6.79, 44.38], [-1.35, 4.82, 44.35], [-12.64, 5.92, 43.61], [-1.04, 7.52, 43.37], [-4.45, 1.43, 43.16], [-3.22, 5.99, 42.84], [-5.42, 0.05, 42.39], [-13.34, 7.28, 42.07], [-3.02, 1.2, 41.87], [-0.57, 5.46, 41.62], [-2.73, 3.88, 40.94], [-1.7, 1.92, 40.81], [-0.55, 0.39, 40.82], [-2.65, 6.71, 39.88], [-1.51, 5.17, 39.89], [-5.04, 0.55, 39.77], [-2.63, 1.64, 39.08], [-0.18, 5.9, 38.84], [-3.59, 7.83, 38.63], [-2.36, 4.37, 38.31], [-4.56, 6.45, 37.86], [-12.47, 5.67, 37.54], [-2.16, 7.6, 37.34], [-4.28, 1.18, 37.09], [-1.86, 2.26, 36.37], [-0.8, 0.3, 36.32], [-13.39, 6.79, 36.31], [-1.69, 5.05, 35.29], [-5.22, 0.87, 35.29], [-4.11, 6.9, 35.3], [-1.61, 7.93, 34.55], [-3.79, 1.5, 34.22], [-2.72, 6.35, 34.12], [-5.98, 7.94, 33.73], [-3.65, 4.71, 33.52], [-2.44, 1.27, 32.85], [-1.29, 5.68, 32.78], [-3.26, 7.46, 32.68], [-0.93, 0.21, 31.67], [-13.67, 6.69, 32.17], [-12.49, 5.17, 31.65], [-4.5, 1.87, 49.07], [-7.82, 5.77, 48.52], [-6.86, 4.19, 48.97], [-4.52, 4.96, 48.02], [-6.46, 6.78, 47.97], [-5.37, 3.14, 47.87], [-8.7, 5.11, 47.08], [-6.41, 1.86, 47.0], [-5.05, 6.09, 46.61], [-4.0, 2.91, 46.52], [-6.17, 4.51, 46.15], [-8.24, 2.87, 45.41], [-7.16, 0.88, 45.43], [-6.13, 7.37, 45.43], [-8.11, 5.63, 44.37], [-6.97, 4.12, 44.38], [-5.92, 2.14, 44.35], [-3.49, 3.25, 43.61], [-5.61, 4.84, 43.37], [-9.03, 6.77, 43.16], [-7.79, 3.32, 42.84], [-9.99, 5.4, 42.39], [-4.19, 4.61, 42.07], [-7.6, 6.54, 41.87], [-5.15, 2.79, 41.62], [-7.31, 1.21, 40.94], [-6.27, 7.27, 40.81], [-5.13, 5.74, 40.82], [-7.22, 4.03, 39.88], [-6.08, 2.5, 39.89], [-9.62, 5.89, 39.77], [-7.21, 6.98, 39.08], [-4.75, 3.23, 38.84], [-8.17, 5.15, 38.63], [-6.93, 1.7, 38.31], [-9.13, 3.78, 37.86], [-3.33, 3.0, 37.54], [-6.74, 4.93, 37.34], [-8.86, 6.52, 37.09], [-6.43, 7.62, 36.37], [-5.38, 5.64, 36.32], [-4.24, 4.12, 36.3], [-6.25, 2.4, 35.27], [-9.77, 6.21, 35.29], [-8.68, 4.22, 35.29], [-6.2, 5.28, 34.56], [-8.38, 6.85, 34.22], [-7.28, 3.69, 34.07], [-10.54, 5.25, 33.72], [-8.23, 2.03, 33.52], [-7.0, 6.64, 32.84], [-5.84, 3.08, 32.73], [-7.87, 4.81, 32.68], [-5.6, 5.67, 31.79], [-4.49, 4.08, 32.05], [-3.3, 2.49, 31.66], [-9.08, 7.21, 49.07], [-12.4, 3.1, 48.52], [-11.43, 1.52, 48.97], [-9.09, 2.29, 48.02], [-11.03, 4.11, 47.97], [-9.95, 0.47, 47.87], [-13.27, 2.43, 47.08], [-10.99, 7.21, 47.0], [-9.62, 3.42, 46.61], [-8.57, 0.24, 46.52], [-10.74, 1.84, 46.15], [-12.82, 0.19, 45.41], [-11.74, 6.22, 45.43], [-10.71, 4.7, 45.43], [-12.68, 2.96, 44.37], [-11.54, 1.44, 44.38], [-10.5, 7.49, 44.35], [-8.07, 0.58, 43.61], [-10.19, 2.17, 43.37], [-13.6, 4.1, 43.16], [-12.37, 0.64, 42.84], [-0.84, 2.72, 42.39], [-8.76, 1.94, 42.07], [-12.17, 3.87, 41.87], [-9.72, 0.12, 41.62], [-11.88, 6.55, 40.94], [-10.84, 4.6, 40.81], [-9.7, 3.07, 40.82], [-11.8, 1.36, 39.88], [-10.66, 7.84, 39.89], [-0.47, 3.22, 39.77], [-11.78, 4.31, 39.08], [-9.33, 0.56, 38.84], [-12.74, 2.48, 38.63], [-11.5, 7.04, 38.31], [-13.7, 1.11, 37.86], [-7.9, 0.32, 37.54], [-11.31, 2.25, 37.34], [-13.43, 3.85, 37.09], [-11.01, 4.94, 36.37], [-9.95, 2.98, 36.32], [-8.82, 1.45, 36.31], [-10.8, 7.75, 35.28], [-0.63, 3.53, 35.28], [-13.24, 1.55, 35.3], [-10.76, 2.62, 34.54], [-12.94, 4.17, 34.21], [-11.85, 1.0, 34.1], [-1.38, 2.56, 33.72], [-12.8, 7.36, 33.6], [-11.55, 3.94, 32.86], [-10.42, 0.39, 32.71], [-12.42, 2.12, 32.69], [-10.14, 2.94, 31.71], [-9.08, 1.39, 32.07], [-7.86, 7.86, 31.6]], "largest_force_eV_per_A": 0.041}, "notes_on_the_results": {"warnings": ["Alone, the slab of Ta₂O₅ has rearranged, moving an atom of O by 2.3 Å. Its bare levels are that slab's, and the work is measured against it."]}, "run_times": ["structure search with the learned potential PET-MAD and D3 (252 atoms): 940 s on 16 vCPUs (AMD EPYC).", "r²SCAN+rVV10 potentials and edges of a bulk crystal in our DFT code, 2 runs (7 to 14 atoms): 7 to 9 s each on 16 vCPUs (Intel Xeon).", "HSE06 band edges of a bulk crystal in our DFT code, 2 runs (7 to 14 atoms): 8 to 10 s each on 16 vCPUs (AMD EPYC).", "r²SCAN+rVV10 relaxation of a slab in our DFT code, 3 runs (84 to 252 atoms): 168 to 1,143 s each on 16 vCPUs (Intel Xeon).", "r²SCAN+rVV10 single point of a slab in our DFT code (252 atoms): 259 s on 60 vCPUs (Intel Xeon).", "r²SCAN+rVV10 single point of a slab in our DFT code, 2 runs (84 to 168 atoms): 121 to 144 s each on 16 vCPUs (Intel Xeon)."]}